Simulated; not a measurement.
{"material": "P4₂/mnm MnF₂(100) on R-3m RbLuSe₂(10-11)", "family": "junctions of semiconductors and insulators", "design": {"substrate": "RbLuSe2", "film": "MnF2", "fit": 1}, "method": "One abrupt interface between two stoichiometric slabs in vacuum, at 0 K, with the film strained to the substrate. Indices are on the axes of each space group's standard setting. Each crystal was relaxed beforehand in r²SCAN+rVV10 in VASP. The learned potential PET-MAD ranked its faces and endings, and with D3 chose the arrangement, and but for magnetic metals and some other magnets set the film's thinning and inner displacements and each slab's far face, which DFT holds as they are. r²SCAN+rVV10 in our DFT code (PAW, 480 eV, dipole correction) relaxed up to 6 Å on each side of the interface, and the same atoms of each slab alone, for up to three pairs of endings. The values are those of the pair with the highest work of separation less the cost of its two cuts, which is the potential's less what the bare slabs gain in DFT. Band edges are those of the unstrained bulk crystals in HSE06, plus any spin–orbit shift from r²SCAN in VASP, lined up by the atoms' potentials in each slab's middle, and followed to the interface along any field there.", "check_against_measurements": {"summary": "The valence offsets were compared with published measurements on 103 pairs, whatever face was measured, and the conduction offsets on 40, many of them derived from measured gaps. They were 0.91 and 0.93 eV off (root mean square). Half of the valence offsets were within 0.38 eV, but 19 missed by over 1 eV, and the worst by 3.9 eV. Sorted afterwards, those with a face that is said to be made neutral by a partly filled plane, or with a warning of a field, did no better than predicting no change, and those with a gap of over 6 eV were about 1.2 eV off. The work and the dipole are unchecked. About a fifth of the library was added after this comparison: most of its magnets, ordered alloys and semimetals, every crystal of over 24 atoms, and those with Pr, Nd or a noble gas.", "properties": {"valence offset": {"bar": "missed, with a mean error in a change of 0.92 eV, against a bar of 0.35 and 1.76 for predicting no change", "least_change_taken_as_resolved": "0.95 eV"}, "conduction offset": {"bar": "missed, with a mean error in a change of 0.70 eV, against a bar of 0.35 and 1.42 for predicting no change", "least_change_taken_as_resolved": "0.95 eV"}}}, "known_limit": "Where our DFT code holds a lanthanide's 4f shell in the core, it uses pslibrary's PAW files with an added f projector. That projector was set by agreement with VASP, so a repeat in VASP isn't wholly independent.", "warnings": ["HSE06 can miss a magnet's gap by over 1 eV. It makes those of iron(III)'s and chromium(III)'s oxides too wide, and those of manganese(II)'s compounds too narrow.", "The 4f electrons of Lu are held in the core, as for a trivalent atom, by pslibrary's PAW files with an added f projector that was set by agreement with VASP.", "Nothing tests how far the two crystals would react in time, or whether this interface could be grown. Other faces, endings or oxygen contents can give very different values."], "caution": "Some of these results are doubtful; see the notes after them.", "substrate": {"formula": "RbLuSe2", "space_group": "R-3m", "lattice_lengths_A": [4.111, 4.111, 23.668], "face": "(10-11)", "cells_in_the_ending": 2, "outer_planes_before_relaxing": "Rb, Se₂ at 0.8 Å, Lu₂ at 1.8 Å, Se₂ at 2.7 Å", "on_the_relaxed_bare_face": "each element's outermost atom lies at a depth of 0.0 Å for Rb, 1.0 Å for Se and 2.2 Å for Lu", "hse06_gap_eV": 2.65, "r2scan_rvv10_gap_without_spin_orbit_coupling_eV": 2.34, "spin_orbit_coupling_included": true, "bare_ionisation_energy_eV": 4.35, "bare_electron_affinity_eV": 1.7}, "film": {"formula": "MnF2", "space_group": "P4_2/mnm", "lattice_lengths_A": [4.835, 4.835, 3.29], "face": "(100)", "cells_in_the_ending": 1, "outer_planes_before_relaxing": "F, Mn at 0.9 Å, F at 1.9 Å, F at 2.4 Å", "on_the_relaxed_bare_face": "each element's outermost atom lies at a depth of 0.0 Å for F and 0.9 Å for Mn", "space_group_note": "The group is that without the spins. The cell was relaxed in a magnetic order of lower symmetry.", "note": "The lattice lengths are the unstrained crystal's, and the bare levels the strained film's.", "hse06_gap_eV": 4.82, "r2scan_rvv10_gap_without_spin_orbit_coupling_eV": 2.88, "spin_orbit_coupling_included": false, "bare_ionisation_energy_eV": 7.64, "bare_electron_affinity_eV": 2.82}, "fit": "4 cells of MnF₂(100) on 2 of RbLuSe₂(10-11), with [012] along [1-210], in 65.6 Å² and 144 atoms; the film is strained by +4.3% and −1.1% in the plane and −1.7% along its normal", "values": {"valence_offset_eV": -1.7, "conduction_offset_eV": 0.46, "work_of_separation_J_per_m2": 0.62, "shortest_distance_across_A": 2.15, "interface_dipole_eV": 1.59, "alignment": "straddling (type I), with the lower conduction edge in RbLuSe₂ and the higher valence edge in RbLuSe₂"}, "standard_errors": {}, "definitions": {"valence_offset_eV": "The film's valence edge less the substrate's.", "conduction_offset_eV": "The film's conduction edge less the substrate's.", "work_of_separation_J_per_m2": "The energy to part the interface into two relaxed slabs, with the film still strained.", "shortest_distance_across_A": "The shortest distance between an atom of the substrate and one of the film.", "interface_dipole_eV": "How far joining raises the film's levels against the substrate's, from where a common vacuum level puts them."}, "search": ["the learned potential PET-MAD, with D3's dispersion, relaxed 32 placings, and has a work of separation of 0.47 J/m² for this one", "RbLuSe₂(10-11) is made neutral by a partly filled outer plane, and ends, before relaxing and in 2 cells of its face, in Rb, Se₂ at 0.8 Å, Lu₂ at 1.8 Å, Se₂ at 2.7 Å", "MnF₂ ends, before relaxing and in one cell of its face, in F, Mn at 0.9 Å, F at 1.9 Å, F at 2.4 Å", "the potential has no spin, and was given Zn in place of Mn", "in the search, magnetic MnF₂ kept its bulk's structure throughout"], "other_endings": [], "bonding": "shortest distance across 2.15 Å (F–Lu, the film's atom first); contacts within 1.17 times their covalent radii and 0.7 Å of both atoms' shortest: F–Lu 1.5 per nm² at 2.15 Å, Mn–Se 3.0 per nm² at 2.49–2.65 Å, F–Rb 7.6 per nm² at 2.58–3.07 Å", "magnetism": ["bulk MnF₂ is antiferromagnetic, with 4.6 µB on Mn, which came lowest from 7 collinear starts in VASP's r²SCAN before it was relaxed, by 15 meV for each magnetic atom; longer and non-collinear orders weren't tried, and the real crystal's may differ", "in our DFT code's spheres, which differ from VASP's, its magnetic atoms nearest the interface have 4.0 to 4.2 µB on Mn, against 4.1 µB on Mn at the bare face; inside the slab they have 4.2 µB on Mn", "MnF₂'s cells are counted as magnetic ones, and its slab's moments needn't cancel", "with spins started as in the bulk, the joined cell has 0.0 µB, and its parts 0.0"], "moments_of_the_structures_atoms_bohr_magnetons": [-0.0, 0.0, 0.0, -0.0, -0.0, 0.0, 0.0, 0.0, 0.0, 0.0, 0.0, 0.0, 0.0, 0.0, 0.0, 0.0, 0.0, 0.0, 0.0, 0.0, 0.0, 0.0, 0.0, 0.0, 0.0, 0.0, 0.0, 0.0, 0.0, 0.0, -0.0, 0.0, 0.0, 0.0, 0.0, 0.0, 0.0, 0.0, 0.0, 0.0, 0.0, 0.0, 0.0, 0.0, 0.01, 0.02, 0.01, 0.0, -0.07, -4.2, -0.02, 0.03, 4.23, 0.03, -0.03, -4.23, -0.03, 0.03, 4.23, 0.03, -0.03, -4.23, -0.03, 0.03, 4.21, 0.03, -0.02, -4.17, -0.02, 0.03, 4.08, 0.06, -0.07, -4.2, -0.02, 0.03, 4.23, 0.03, -0.03, -4.23, -0.03, 0.03, 4.23, 0.03, -0.03, -4.23, -0.03, 0.03, 4.18, 0.03, -0.03, -4.12, -0.05, 0.03, 4.1, 0.06, -0.07, -4.2, -0.02, 0.03, 4.23, 0.03, -0.03, -4.23, -0.03, 0.03, 4.23, 0.03, -0.03, -4.23, -0.03, 0.03, 4.2, 0.03, -0.03, -4.12, -0.02, 0.05, 4.16, 0.07, -0.07, -4.2, -0.02, 0.03, 4.23, 0.03, -0.03, -4.23, -0.03, 0.03, 4.23, 0.03, -0.03, -4.23, -0.03, 0.03, 4.23, 0.03, -0.03, -4.21, -0.02, 0.01, 4.03, 0.08], "structure": {"cell_A": [[8.222, 0.0, 0.0], [-2.055, 7.978, 0.0], [0.0, 0.0, 56.0]], "symbols": "Rb Se Se Lu Lu Se Se Rb Rb Se Se Lu Lu Se Se Rb Rb Se Se Lu Lu Se Se Rb Rb Se Se Lu Lu Se Se Rb Rb Se Se Lu Lu Se Se Rb Rb Se Se Lu Lu Se Se Rb F Mn F F Mn F F Mn F F Mn F F Mn F F Mn F F Mn F F Mn F F Mn F F Mn F F Mn F F Mn F F Mn F F Mn F F Mn F F Mn F F Mn F F Mn F F Mn F F Mn F F Mn F F Mn F F Mn F F Mn F F Mn F F Mn F F Mn F F Mn F F Mn F F Mn F F Mn F F Mn F", "substrate_atoms": 48, "positions_from_the_learned_potential_A": [[2.02, 5.03, 7.44], [4.09, 7.42, 8.43], [0.02, 7.5, 8.38], [-0.02, 0.81, 9.57], [4.13, 0.84, 9.6], [2.04, 2.72, 10.29], [6.18, 2.67, 10.32], [4.17, 5.24, 11.02], [-0.06, 5.27, 10.99], [6.18, 7.83, 12.09], [2.05, 7.82, 12.1], [2.06, 1.64, 12.93], [6.17, 1.62, 12.93], [4.11, 3.29, 13.89], [-0.0, 3.29, 13.89], [6.17, 5.86, 14.7], [2.06, 5.86, 14.7], [2.06, 0.45, 15.52], [6.17, 0.45, 15.52], [4.11, 2.14, 16.46], [-0.0, 2.14, 16.46], [6.17, 3.82, 17.41], [2.06, 3.82, 17.41], [-0.0, 6.39, 18.22], [4.11, 6.39, 18.22], [4.11, 0.98, 19.04], [-0.0, 0.98, 19.04], [6.17, 2.67, 19.98], [2.06, 2.67, 19.98], [-0.0, 4.35, 20.93], [4.11, 4.35, 20.93], [2.06, 6.92, 21.74], [6.17, 6.92, 21.74], [6.17, 1.51, 22.56], [2.06, 1.51, 22.56], [0.01, 3.19, 23.56], [4.11, 3.16, 23.55], [2.1, 4.92, 24.41], [6.13, 4.95, 24.35], [4.2, 7.41, 25.75], [-0.03, 7.59, 25.21], [-0.04, 2.09, 26.15], [4.13, 2.05, 26.08], [2.01, 3.86, 26.98], [6.17, 3.94, 26.86], [4.09, 4.94, 28.41], [-0.0, 5.51, 27.57], [2.05, 7.77, 28.8], [6.64, 3.07, 48.56], [5.96, 4.85, 47.62], [-0.38, 4.64, 46.69], [5.02, 3.64, 46.18], [0.56, 5.85, 45.25], [-1.33, 6.07, 44.32], [6.64, 3.07, 43.8], [5.96, 4.85, 42.87], [-0.38, 4.64, 41.94], [5.02, 3.64, 41.43], [0.56, 5.85, 40.5], [-1.33, 6.07, 39.57], [6.64, 3.07, 39.05], [5.96, 4.85, 38.12], [-0.38, 4.64, 37.19], [5.02, 3.64, 36.68], [0.56, 5.85, 35.74], [-1.33, 6.07, 34.81], [6.64, 3.07, 34.3], [5.96, 4.85, 33.37], [-0.38, 4.64, 32.44], [5.02, 3.64, 31.92], [5.7, 1.86, 30.99], [-1.33, 6.07, 30.06], [0.99, 1.08, 48.56], [0.3, 2.86, 47.62], [2.19, 2.64, 46.69], [7.59, 1.65, 46.18], [3.13, 3.86, 45.25], [1.24, 4.07, 44.32], [0.99, 1.08, 43.8], [0.3, 2.86, 42.87], [2.19, 2.64, 41.94], [7.59, 1.65, 41.43], [3.13, 3.86, 40.5], [1.24, 4.07, 39.57], [0.99, 1.08, 39.05], [0.3, 2.86, 38.12], [2.19, 2.64, 37.19], [7.59, 1.65, 36.68], [3.13, 3.86, 35.74], [1.24, 4.07, 34.81], [0.99, 1.08, 34.3], [0.3, 2.86, 33.37], [2.19, 2.64, 32.44], [7.59, 1.65, 31.92], [-2.01, 7.84, 30.99], [1.24, 4.07, 30.06], [4.07, 5.07, 48.56], [3.39, 6.85, 47.62], [5.28, 6.63, 46.69], [2.45, 5.64, 46.18], [-2.01, 7.84, 45.25], [6.38, 0.08, 44.32], [4.07, 5.07, 43.8], [3.39, 6.85, 42.87], [5.28, 6.63, 41.94], [2.45, 5.64, 41.43], [-2.01, 7.84, 40.5], [6.38, 0.08, 39.57], [4.07, 5.07, 39.05], [3.39, 6.85, 38.12], [5.28, 6.63, 37.19], [2.45, 5.64, 36.68], [-2.01, 7.84, 35.74], [6.38, 0.08, 34.81], [4.07, 5.07, 34.3], [3.39, 6.85, 33.37], [5.28, 6.63, 32.44], [2.45, 5.64, 31.92], [3.13, 3.86, 30.99], [6.38, 0.08, 30.06], [1.5, 7.06, 48.56], [2.87, 0.86, 47.62], [4.76, 0.65, 46.69], [-0.12, 7.63, 46.18], [5.7, 1.86, 45.25], [3.81, 2.08, 44.32], [1.5, 7.06, 43.8], [2.87, 0.86, 42.87], [4.76, 0.65, 41.94], [-0.12, 7.63, 41.43], [5.7, 1.86, 40.5], [3.81, 2.08, 39.57], [1.5, 7.06, 39.05], [2.87, 0.86, 38.12], [4.76, 0.65, 37.19], [-0.12, 7.63, 36.68], [5.7, 1.86, 35.74], [3.81, 2.08, 34.81], [1.5, 7.06, 34.3], [2.87, 0.86, 33.37], [4.76, 0.65, 32.44], [-0.12, 7.63, 31.92], [0.56, 5.85, 30.99], [3.81, 2.08, 30.06]], "relaxed_positions_A": [[2.02, 5.03, 7.44], [4.09, 7.42, 8.43], [0.02, 7.5, 8.38], [-0.02, 0.81, 9.57], [4.13, 0.84, 9.6], [2.04, 2.72, 10.29], [6.18, 2.67, 10.32], [4.17, 5.24, 11.02], [-0.06, 5.27, 10.99], [6.18, 7.83, 12.09], [2.05, 7.82, 12.1], [2.06, 1.64, 12.93], [6.17, 1.62, 12.93], [4.11, 3.29, 13.89], [0.0, 3.29, 13.89], [6.17, 5.86, 14.7], [2.06, 5.86, 14.7], [2.06, 0.45, 15.52], [6.17, 0.45, 15.52], [4.11, 2.14, 16.46], [0.0, 2.14, 16.46], [6.17, 3.82, 17.41], [2.06, 3.82, 17.41], [0.0, 6.39, 18.22], [4.11, 6.39, 18.22], [4.11, 0.98, 19.04], [0.0, 0.98, 19.04], [6.17, 2.67, 19.98], [2.06, 2.67, 19.98], [0.0, 4.35, 20.93], [4.11, 4.35, 20.93], [2.06, 6.92, 21.74], [6.17, 6.92, 21.74], [6.17, 1.51, 22.56], [2.06, 1.51, 22.56], [0.02, 3.19, 23.5], [4.08, 3.18, 23.48], [2.06, 4.88, 24.45], [6.14, 4.91, 24.37], [4.14, 7.43, 25.55], [-0.04, 7.53, 25.27], [-0.05, 2.08, 26.13], [4.09, 2.03, 26.09], [2.03, 3.72, 27.06], [6.12, 3.8, 26.79], [4.17, 5.19, 28.13], [-0.07, 5.46, 27.79], [2.14, 7.71, 28.96], [6.72, 3.05, 48.01], [6.04, 4.83, 47.08], [-0.29, 4.62, 46.15], [5.1, 3.62, 45.64], [0.64, 5.83, 44.71], [-1.25, 6.05, 43.78], [6.72, 3.05, 43.26], [6.04, 4.83, 42.33], [-0.29, 4.62, 41.4], [5.1, 3.62, 40.89], [0.64, 5.83, 39.95], [-1.25, 6.05, 39.02], [6.72, 3.05, 38.51], [6.04, 4.83, 37.58], [-0.29, 4.62, 36.65], [5.1, 3.62, 36.13], [0.64, 5.83, 35.2], [-1.23, 6.06, 34.25], [6.71, 3.06, 33.75], [6.15, 4.97, 32.72], [-0.07, 4.4, 32.04], [5.14, 3.64, 31.54], [6.02, 1.92, 30.81], [-1.53, 5.68, 30.56], [1.07, 1.06, 48.01], [0.39, 2.84, 47.08], [2.27, 2.62, 46.15], [7.67, 1.63, 45.64], [3.21, 3.84, 44.71], [1.32, 4.05, 43.78], [1.07, 1.06, 43.26], [0.39, 2.84, 42.33], [2.27, 2.62, 41.4], [7.67, 1.63, 40.89], [3.21, 3.84, 39.95], [1.32, 4.05, 39.02], [1.07, 1.06, 38.51], [0.39, 2.84, 37.58], [2.27, 2.62, 36.65], [7.67, 1.63, 36.13], [3.21, 3.84, 35.2], [1.34, 4.05, 34.36], [1.18, 0.95, 33.79], [0.5, 2.74, 33.03], [2.38, 2.74, 31.91], [7.89, 1.6, 31.52], [-1.94, 7.68, 30.53], [1.72, 3.28, 29.14], [4.15, 5.05, 48.01], [3.47, 6.83, 47.08], [5.36, 6.61, 46.15], [2.53, 5.62, 45.64], [-1.93, 7.83, 44.71], [6.46, 0.06, 43.78], [4.15, 5.05, 43.26], [3.47, 6.83, 42.33], [5.36, 6.61, 41.4], [2.53, 5.62, 40.89], [-1.93, 7.83, 39.95], [6.46, 0.06, 39.02], [4.15, 5.05, 38.51], [3.47, 6.83, 37.58], [5.36, 6.61, 36.65], [2.53, 5.62, 36.13], [-1.93, 7.83, 35.2], [6.4, 0.02, 34.33], [4.15, 5.02, 33.73], [3.33, 6.72, 32.91], [5.19, 6.85, 32.11], [2.3, 5.57, 31.02], [3.41, 3.88, 30.31], [6.79, 0.5, 29.51], [1.58, 7.04, 48.01], [2.95, 0.84, 47.08], [4.84, 0.63, 46.15], [-0.04, 7.61, 45.64], [5.78, 1.84, 44.71], [3.89, 2.06, 43.78], [1.58, 7.04, 43.26], [2.95, 0.84, 42.33], [4.84, 0.63, 41.4], [-0.04, 7.61, 40.89], [5.78, 1.84, 39.95], [3.89, 2.06, 39.02], [1.58, 7.04, 38.51], [2.95, 0.84, 37.58], [4.84, 0.63, 36.65], [-0.04, 7.61, 36.13], [5.78, 1.84, 35.2], [3.89, 2.03, 34.24], [1.46, 7.02, 33.67], [2.98, 0.89, 32.67], [4.9, 0.51, 31.85], [0.03, 7.91, 31.04], [0.4, 5.06, 30.2], [4.44, 2.22, 29.59]], "largest_force_eV_per_A": 0.173}, "notes_on_the_results": {"warnings": ["RbLuSe₂'s bare levels, and so the dipole, are those of its partly filled plane, and may be far from a real surface's. So may the line-up, where the crystals hardly bond.", "Relaxation hadn't settled in the joined cell (0.17 eV/Å)."]}, "run_times": ["structure search with the learned potential PET-MAD and D3 (144 atoms): 201 s on 16 vCPUs (AMD EPYC).", "r²SCAN+rVV10 potentials and edges of a bulk crystal in our DFT code (4 atoms): 6 s on 16 vCPUs (AMD EPYC).", "HSE06 band edges of a bulk crystal in our DFT code (4 atoms): 39 s on 16 vCPUs (AMD EPYC).", "r²SCAN+rVV10 potentials and edges of a bulk crystal in our DFT code (6 atoms): 6 s on 16 vCPUs (AMD EPYC).", "HSE06 band edges of a bulk crystal in our DFT code (6 atoms): 20 s on 16 vCPUs (Intel Xeon).", "r²SCAN+rVV10 relaxation of a slab in our DFT code, 4 runs (48 to 144 atoms): 208 to 4,964 s each on 16 vCPUs (Intel Xeon).", "r²SCAN+rVV10 single point of a slab in our DFT code (144 atoms): 1,021 s on 60 vCPUs (Intel Xeon).", "r²SCAN+rVV10 single point of a slab in our DFT code (48 atoms): 217 s on 16 vCPUs (Intel Xeon).", "r²SCAN+rVV10 relaxation of a slab in our DFT code (96 atoms): 221 s on 16 vCPUs (Intel Xeon).", "r²SCAN+rVV10 single point of a slab in our DFT code (96 atoms): 132 s on 16 vCPUs (Intel Xeon)."]}